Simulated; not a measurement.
{"formula": "Sc2InGe", "space_group": "P2_1/m", "property": "Bader charges", "method": {"name": "r²SCAN, with Bader's analysis of the density", "program": "our DFT code", "known_error": "In our tests on over 100 crystals, our DFT code's and VASP's mean charges of an element differed by 0.01 e in the median, and by about 0.3 e at most, in perchlorates, where our DFT code's match a calculation with all the electrons."}, "notes": ["A Bader charge is not an oxidation state: in a salt it's usually smaller, and in an alloy it also counts how the atoms share the space.", "Our own script averages the atoms' charges, and gives any maximum of the density on a bond between two like atoms of a non-metal or metalloid to those atoms.", "Electrons between the atoms, as in an electride, count as an atom's unless the density has a maximum there."], "values": {"mean_charges_e": {"Sc": 1.47, "In": -1.19, "Ge": -1.76}, "mean_basin_volumes_Å3": {"Sc": 12.9, "In": 31.3, "Ge": 29.4}}, "structure": {"cell": {"a": 5.71, "b": 3.911, "c": 8.118, "beta": 107.33}, "sites": [["Sc", "2e", 0.1714, 0.25, 0.4147], ["Sc", "2e", 0.7244, 0.25, 0.9422], ["In", "2e", 0.607, 0.25, 0.2998], ["Ge", "2e", 0.1219, 0.25, 0.8002]], "relaxed_in": "r²SCAN", "starting_structure": "a guess, made by putting other elements into a known structure and scaling its cell"}, "ground_state": {"method": "r²SCAN", "program": "our DFT code", "energy_above_hull_meV_per_atom": 87, "magnetic_order": "none"}, "run_times": {"this_property": ["Our DFT code, r²SCAN single point with Bader charges (8 atoms, 540 k-points): 14 s on 16 vCPUs (AMD EPYC)."]}}